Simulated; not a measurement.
{"material": "Fm-3m Ir(111) on P3₁21 AlPO₄(10-10)", "family": "metals on semiconductors and insulators", "design": {"substrate": "AlPO4", "film": "Ir", "fit": 1}, "method": "One abrupt interface between two stoichiometric slabs in vacuum, at 0 K, with the film strained to the substrate. Indices are on the axes of each space group's standard setting. Each crystal was relaxed beforehand in r²SCAN+rVV10 in VASP. The learned potential PET-MAD ranked its faces and endings, and with D3 chose the arrangement, and but for magnetic metals and some other magnets set the film's thinning and inner displacements and each slab's far face, which DFT holds as they are. r²SCAN+rVV10 in our DFT code (PAW, 480 eV, dipole correction) relaxed up to 6 Å on each side of the interface, and the same atoms of each slab alone, for up to three pairs of endings. The values are those of the pair with the highest work of separation less the cost of its two cuts, which is the potential's less what the bare slabs gain in DFT. Band edges are those of the unstrained bulk crystals in HSE06, plus any spin–orbit shift from r²SCAN in VASP, lined up by the atoms' potentials in each slab's middle, and followed to the interface along any field there.", "check_against_measurements": {"summary": "The barriers were compared with published measurements on 249 pairs, whatever face was measured and with a pair's two barriers related by its measured gap, and were 0.45 eV off for electrons and 0.53 for holes (root mean square), with the largest misses on wide gaps. Their differences between two substrates under one metal beat predicting none, though for electrons only narrowly without the gaps of over 5 eV, but those between two metals on one substrate didn't: they were 0.44 eV off against 0.38, though 70% of those measured at 0.2 eV or more had the right sign. The works were compared with those of 62 pairs, mostly from liquid drops on ceramics or glass and then raised by 28% (the median by which the solid metals' calculated surface energies exceed their liquids' measured surface tensions), and were 0.76 J/m² too high on average, most of all on nitrides, SiC and diamond, and their differences were worse than predicting none (1.04 against 0.54 J/m²). The dipole is unchecked. Where two metals' barriers were calculated to differ by 0.65 eV or more, the measured difference was typically a third of that, so a ranking of metals is the calculation's, and may not hold in real contacts. The 25 electron barriers that were calculated at 0.6 eV or less, with 1.5 eV or more for holes, were 0.5 eV too low on average. About a fifth of the library was added after this comparison: most of its magnets, ordered alloys and semimetals, every crystal of over 24 atoms, and those with Pr, Nd or a noble gas. Eleven electron barriers with those metals, seven of them Cr's, were then 0.77 eV off, or 0.43 without Cr on BN, which was 2.2 eV too low. Three more were stopped unfinished.", "properties": {"electron barrier": {"bar": "missed, with an error in a change of substrate of 0.63 eV, against a bar of 0.40 and 1.31 for predicting no change", "least_change_taken_as_resolved": "0.65 eV"}, "hole barrier": {"bar": "missed, with an error in a change of substrate of 0.80 eV, against a bar of 0.40 and 1.71 for predicting no change", "least_change_taken_as_resolved": "0.8 eV"}}, "failed": {"a barrier's change between two metals on one substrate": "an error of 0.44 eV, against a bar of 0.40 and 0.38 for predicting no change", "work of separation": "an error in a change of 1.04 J/m², against a bar of 0.45 and 0.54 for predicting no change"}}, "known_limit": "Against measurements of liquid metals on crystals with a gap, this method's works of separation did worse than predicting no change. They are those of ideal, clean faces, and can be many times the measured ones, above all on diamond, SiC and nitrides.", "warnings": ["Nothing tests how far the two crystals would react in time, or whether this interface could be grown. Other faces, endings or oxygen contents can give very different values."], "caution": "Some of these results are doubtful; see the notes after them.", "substrate": {"formula": "AlPO4", "space_group": "P3_121", "lattice_lengths_A": [4.892, 4.892, 10.883], "face": "(10-10)", "cells_in_the_ending": 1, "outer_planes_before_relaxing": "O, PO at 1.2 Å, AlO at 1.8 Å, O₂ at 2.4 Å", "on_the_relaxed_bare_face": "each element's outermost atom lies at a depth of 0.0 Å for O, 1.1 Å for P and 1.8 Å for Al", "hse06_gap_eV": 7.84, "r2scan_rvv10_gap_without_spin_orbit_coupling_eV": 6.56, "spin_orbit_coupling_included": false, "bare_ionisation_energy_eV": 12.77, "bare_electron_affinity_eV": 4.93}, "film": {"formula": "Ir", "space_group": "Fm-3m", "lattice_lengths_A": [3.833, 3.833, 3.833], "face": "(111)", "cells_in_the_ending": 1, "outer_planes_before_relaxing": "Ir, Ir at 2.2 Å", "note": "The lattice lengths are the unstrained crystal's, and the bare levels the strained film's.", "bare_work_function_eV": 5.58}, "fit": "8 cells of Ir(111) on 1 of AlPO₄(10-10), with [1-21] along [1-210], in 53.2 Å² and 138 atoms; the film is strained by +4.2% and +0.4% in the plane and −1.0% along its normal", "values": {"electron_barrier_eV": 2.16, "hole_barrier_eV": 5.69, "work_of_separation_J_per_m2": 0.76, "shortest_distance_across_A": 2.08, "interface_dipole_eV": -1.5}, "standard_errors": {}, "definitions": {"electron_barrier_eV": "The substrate's conduction edge less the Fermi level.", "hole_barrier_eV": "The Fermi level less the substrate's valence edge.", "work_of_separation_J_per_m2": "The energy to part the interface into two relaxed slabs, with the film still strained.", "shortest_distance_across_A": "The shortest distance between an atom of the substrate and one of the film.", "interface_dipole_eV": "How far joining raises the film's levels against the substrate's, from where a common vacuum level puts them."}, "search": ["the learned potential PET-MAD, with D3's dispersion, relaxed 32 placings, and has a work of separation of 0.79 J/m² for this one", "AlPO₄ ends, before relaxing and in one cell of its face, in O, PO at 1.2 Å, AlO at 1.8 Å, O₂ at 2.4 Å"], "other_endings": [], "bonding": "shortest distance across 2.08 Å (Ir–O, the film's atom first); contacts within 1.17 times their covalent radii and 0.7 Å of both atoms' shortest: Ir–O 5.6 per nm² at 2.08–2.35 Å, Ir–Al 5.6 per nm² at 2.46–3.02 Å", "structure": {"cell_A": [[4.892, 0.0, 0.0], [0.0, 10.883, 0.0], [0.0, 0.0, 50.4]], "symbols": "O O P Al O O O O Al P O O O O O O P Al Al P O O O O O O Al P O O O O O O P Al Al P O O O O O O Al P O O O O O O P Al Al P O O O O O O Al P O O O O O O P Al Al P O O O O O O Al P O O O O Al P O O Ir Ir Ir Ir Ir Ir Ir Ir Ir Ir Ir Ir Ir Ir Ir Ir Ir Ir Ir Ir Ir Ir Ir Ir Ir Ir Ir Ir Ir Ir Ir Ir Ir Ir Ir Ir Ir Ir Ir Ir Ir Ir Ir Ir Ir Ir Ir Ir", "substrate_atoms": 90, "positions_from_the_learned_potential_A": [[4.5, 2.46, 7.07], [2.45, 1.32, 8.11], [3.93, 1.81, 8.24], [1.43, 0.25, 8.91], [4.66, 0.5, 8.74], [3.94, 2.71, 9.54], [3.71, 8.45, 9.45], [1.91, 10.12, 10.17], [3.44, 2.73, 11.14], [2.85, 8.9, 10.53], [1.88, 7.85, 11.12], [1.77, 2.13, 11.31], [3.64, 9.49, 11.78], [3.63, 4.21, 11.96], [4.44, 1.39, 12.26], [4.46, 6.53, 12.36], [1.08, 1.71, 12.61], [1.15, 7.26, 12.54], [3.46, 10.72, 12.92], [3.58, 5.42, 12.91], [1.81, 0.49, 13.17], [2.15, 5.9, 13.1], [1.1, 2.86, 13.6], [1.08, 8.54, 13.76], [4.1, 4.93, 14.27], [4.2, 10.21, 14.4], [0.19, 3.63, 14.88], [0.19, 9.07, 14.88], [4.2, 7.92, 15.37], [4.1, 2.33, 15.5], [1.08, 9.58, 16.01], [1.15, 4.3, 16.16], [2.15, 1.3, 16.63], [1.99, 6.59, 16.64], [3.57, 1.81, 16.84], [3.57, 7.26, 16.84], [1.13, 0.0, 17.17], [1.13, 5.44, 17.17], [4.43, 0.67, 17.36], [4.6, 5.95, 17.38], [3.6, 2.96, 17.85], [3.53, 8.56, 18.0], [1.66, 4.93, 18.5], [1.75, 10.21, 18.64], [2.63, 3.63, 19.12], [2.64, 9.07, 19.12], [1.75, 7.92, 19.6], [1.66, 2.33, 19.74], [3.53, 9.58, 20.25], [3.6, 4.3, 20.4], [4.6, 1.3, 20.86], [4.43, 6.59, 20.88], [1.13, 1.81, 21.07], [1.13, 7.26, 21.08], [3.57, 0.0, 21.4], [3.57, 5.44, 21.4], [1.99, 0.67, 21.6], [2.15, 5.95, 21.61], [1.15, 2.96, 22.08], [1.08, 8.56, 22.23], [4.1, 4.93, 22.74], [4.2, 10.21, 22.88], [0.19, 3.63, 23.36], [0.19, 9.07, 23.36], [4.2, 7.92, 23.84], [4.1, 2.33, 23.97], [1.08, 9.58, 24.5], [1.22, 4.37, 24.54], [2.24, 1.29, 25.27], [1.82, 6.79, 24.93], [3.66, 1.81, 25.36], [3.44, 7.42, 25.3], [1.23, 10.8, 25.78], [1.13, 5.55, 25.48], [4.57, 0.72, 25.9], [4.47, 5.83, 25.74], [3.73, 3.03, 26.32], [3.55, 8.34, 26.71], [1.82, 5.15, 26.78], [1.81, 10.04, 27.19], [3.5, 4.63, 26.86], [2.84, 9.12, 27.91], [2.01, 8.0, 28.63], [3.79, 9.8, 28.79], [4.19, 5.19, 28.29], [0.05, 6.65, 30.16], [1.75, 7.32, 30.2], [4.13, 5.36, 29.8], [2.65, 5.66, 30.2], [4.68, 4.1, 30.41], [0.68, 2.75, 43.33], [1.52, 1.39, 41.2], [4.79, 1.39, 39.02], [0.73, 2.75, 36.8], [1.57, 1.38, 34.64], [4.84, 1.35, 32.52], [0.68, 5.47, 43.33], [1.52, 4.11, 41.2], [4.79, 4.11, 39.02], [0.73, 5.47, 36.78], [1.54, 4.12, 34.59], [4.82, 4.06, 32.48], [3.13, 4.11, 43.33], [3.96, 2.75, 41.2], [2.35, 2.75, 39.02], [3.18, 4.11, 36.8], [4.02, 2.75, 34.63], [2.38, 2.69, 32.52], [0.68, 8.19, 43.33], [1.52, 6.83, 41.2], [4.79, 6.83, 39.02], [0.74, 8.19, 36.8], [1.58, 6.85, 34.59], [4.82, 6.88, 32.47], [3.13, 6.83, 43.33], [3.96, 5.47, 41.2], [2.35, 5.47, 39.02], [3.18, 6.83, 36.78], [4.01, 5.46, 34.61], [2.38, 5.44, 32.48], [0.68, 0.03, 43.33], [1.52, 9.55, 41.2], [4.79, 9.55, 39.02], [0.71, 0.04, 36.81], [1.54, 9.56, 34.64], [4.82, 9.58, 32.48], [3.13, 9.55, 43.33], [3.96, 8.19, 41.2], [2.35, 8.19, 39.02], [3.17, 9.55, 36.8], [4.02, 8.18, 34.61], [2.37, 8.24, 32.43], [3.13, 1.39, 43.33], [3.96, 0.03, 41.2], [2.35, 0.03, 39.02], [3.17, 1.39, 36.81], [3.99, 0.02, 34.64], [2.39, 0.02, 32.5]], "relaxed_positions_A": [[4.5, 2.46, 7.07], [2.45, 1.32, 8.11], [3.93, 1.81, 8.24], [1.43, 0.25, 8.91], [4.66, 0.5, 8.74], [3.94, 2.71, 9.54], [3.71, 8.45, 9.45], [1.91, 10.12, 10.17], [3.44, 2.73, 11.14], [2.85, 8.9, 10.53], [1.88, 7.85, 11.12], [1.77, 2.13, 11.31], [3.64, 9.49, 11.78], [3.63, 4.21, 11.96], [4.44, 1.39, 12.26], [4.46, 6.53, 12.36], [1.08, 1.71, 12.61], [1.15, 7.26, 12.54], [3.46, 10.72, 12.92], [3.58, 5.42, 12.91], [1.81, 0.49, 13.17], [2.15, 5.9, 13.1], [1.1, 2.86, 13.6], [1.08, 8.54, 13.76], [4.1, 4.93, 14.27], [4.2, 10.21, 14.4], [0.19, 3.63, 14.88], [0.19, 9.07, 14.88], [4.2, 7.92, 15.37], [4.1, 2.33, 15.5], [1.08, 9.58, 16.01], [1.15, 4.3, 16.16], [2.15, 1.3, 16.63], [1.99, 6.59, 16.64], [3.57, 1.81, 16.84], [3.57, 7.26, 16.84], [1.13, 0.0, 17.17], [1.13, 5.44, 17.17], [4.43, 0.67, 17.36], [4.6, 5.95, 17.38], [3.6, 2.96, 17.85], [3.53, 8.56, 18.0], [1.66, 4.93, 18.5], [1.75, 10.21, 18.64], [2.63, 3.63, 19.12], [2.64, 9.07, 19.12], [1.75, 7.92, 19.6], [1.66, 2.33, 19.74], [3.53, 9.58, 20.25], [3.6, 4.3, 20.4], [4.6, 1.3, 20.86], [4.43, 6.59, 20.88], [1.13, 1.81, 21.07], [1.13, 7.26, 21.08], [3.57, 0.0, 21.4], [3.57, 5.44, 21.4], [1.99, 0.67, 21.6], [2.15, 5.95, 21.61], [1.15, 2.96, 22.08], [1.08, 8.56, 22.23], [4.1, 4.93, 22.74], [4.2, 10.21, 22.88], [0.19, 3.63, 23.36], [0.19, 9.07, 23.36], [4.2, 7.92, 23.84], [4.1, 2.33, 23.97], [1.08, 9.59, 24.48], [1.24, 4.35, 24.53], [2.24, 1.28, 25.26], [1.84, 6.76, 24.92], [3.66, 1.81, 25.36], [3.47, 7.38, 25.31], [1.23, 10.8, 25.79], [1.15, 5.53, 25.48], [4.57, 0.72, 25.88], [4.49, 5.8, 25.73], [3.73, 3.03, 26.32], [3.58, 8.34, 26.68], [1.84, 5.13, 26.78], [1.83, 10.01, 27.16], [3.52, 4.62, 26.91], [2.89, 9.12, 27.89], [2.09, 8.01, 28.63], [3.87, 9.85, 28.7], [4.25, 5.22, 28.3], [0.11, 6.68, 30.16], [1.82, 7.36, 30.23], [4.18, 5.41, 29.82], [2.7, 5.71, 30.18], [4.72, 4.14, 30.43], [0.67, 2.75, 43.33], [1.5, 1.39, 41.2], [4.78, 1.39, 39.02], [0.71, 2.76, 36.82], [1.55, 1.38, 34.66], [4.84, 1.36, 32.53], [0.67, 5.47, 43.33], [1.5, 4.11, 41.2], [4.78, 4.11, 39.02], [0.71, 5.47, 36.82], [1.54, 4.14, 34.62], [4.86, 4.07, 32.51], [3.11, 4.11, 43.33], [3.95, 2.75, 41.2], [2.33, 2.75, 39.02], [3.16, 4.11, 36.82], [4.0, 2.76, 34.64], [2.36, 2.71, 32.54], [0.67, 8.19, 43.33], [1.5, 6.83, 41.2], [4.78, 6.83, 39.02], [0.72, 8.19, 36.83], [1.56, 6.85, 34.62], [4.83, 6.89, 32.49], [3.11, 6.83, 43.33], [3.95, 5.47, 41.2], [2.33, 5.47, 39.02], [3.16, 6.84, 36.82], [4.0, 5.47, 34.63], [2.39, 5.45, 32.5], [0.67, 0.03, 43.33], [1.5, 9.56, 41.2], [4.78, 9.56, 39.02], [0.71, 0.04, 36.83], [1.52, 9.55, 34.65], [4.79, 9.59, 32.51], [3.11, 9.55, 43.33], [3.95, 8.19, 41.2], [2.33, 8.2, 39.02], [3.16, 9.56, 36.82], [4.0, 8.18, 34.64], [2.41, 8.24, 32.45], [3.11, 1.39, 43.33], [3.95, 0.03, 41.2], [2.33, 0.03, 39.02], [3.16, 1.39, 36.83], [3.99, 0.02, 34.66], [2.41, 0.04, 32.52]], "largest_force_eV_per_A": 0.039}, "notes_on_the_results": {"warnings": ["Alone, the slab of AlPO₄ has states deep in its gap, as a face that isn't fully reconstructed does. Its bare levels, the dipole and the work may therefore be far from a real surface's, and so may the line-up where the crystals hardly bond.", "The joined cell has rearranged, moving an atom of Al in AlPO₄ by 1.5 Å, and another search could end elsewhere.", "Alone, the slab of AlPO₄ has rearranged, moving an atom of Al by 1.4 Å, much as in the joined cell. Its bare levels are that slab's, and the work is measured against it."]}, "run_times": ["structure search with the learned potential PET-MAD and D3 (138 atoms): 557 s on 16 vCPUs (AMD EPYC).", "r²SCAN+rVV10 potentials and edges of a bulk crystal in our DFT code (18 atoms): 5 s on 16 vCPUs (AMD EPYC).", "HSE06 band edges of a bulk crystal in our DFT code (18 atoms): 13 s on 16 vCPUs (AMD EPYC).", "r²SCAN+rVV10 relaxation of a slab in our DFT code, 3 runs (48 to 138 atoms): 32 to 1,166 s each on 16 vCPUs (Intel Xeon).", "r²SCAN+rVV10 single point of a slab in our DFT code (138 atoms): 236 s on 60 vCPUs (Intel Xeon).", "r²SCAN+rVV10 single point of a slab in our DFT code, 2 runs (48 to 90 atoms): 26 to 133 s each on 16 vCPUs (AMD EPYC, Intel Xeon)."]}